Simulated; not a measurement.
{"material": "I4₁/amd LuVO₄(110) on Fm-3m SrSe(100)", "family": "junctions of semiconductors and insulators", "design": {"substrate": "SrSe", "film": "LuVO4", "fit": 1}, "method": "One abrupt interface between two stoichiometric slabs in vacuum, at 0 K, with the film strained to the substrate. Indices are on the axes of each space group's standard setting. Each crystal was relaxed beforehand in r²SCAN+rVV10 in VASP. The learned potential PET-MAD ranked its faces and endings, and with D3 chose the arrangement, and but for magnetic metals and some other magnets set the film's thinning and inner displacements and each slab's far face, which DFT holds as they are. r²SCAN+rVV10 in our DFT code (PAW, 480 eV, dipole correction) relaxed up to 6 Å on each side of the interface, and the same atoms of each slab alone, for up to three pairs of endings. The values are those of the pair with the highest work of separation less the cost of its two cuts, which is the potential's less what the bare slabs gain in DFT. Band edges are those of the unstrained bulk crystals in HSE06, plus any spin–orbit shift from r²SCAN in VASP, lined up by the atoms' potentials in each slab's middle, and followed to the interface along any field there.", "check_against_measurements": {"summary": "The valence offsets were compared with published measurements on 103 pairs, whatever face was measured, and the conduction offsets on 40, many of them derived from measured gaps. They were 0.91 and 0.93 eV off (root mean square). Half of the valence offsets were within 0.38 eV, but 19 missed by over 1 eV, and the worst by 3.9 eV. Sorted afterwards, those with a face that is said to be made neutral by a partly filled plane, or with a warning of a field, did no better than predicting no change, and those with a gap of over 6 eV were about 1.2 eV off. The work and the dipole are unchecked. About a fifth of the library was added after this comparison: most of its magnets, ordered alloys and semimetals, every crystal of over 24 atoms, and those with Pr, Nd or a noble gas.", "properties": {"valence offset": {"bar": "missed, with a mean error in a change of 0.92 eV, against a bar of 0.35 and 1.76 for predicting no change", "least_change_taken_as_resolved": "0.95 eV"}, "conduction offset": {"bar": "missed, with a mean error in a change of 0.70 eV, against a bar of 0.35 and 1.42 for predicting no change", "least_change_taken_as_resolved": "0.95 eV"}}}, "known_limit": "Where our DFT code holds a lanthanide's 4f shell in the core, it uses pslibrary's PAW files with an added f projector. That projector was set by agreement with VASP, so a repeat in VASP isn't wholly independent. Our DFT code often warns that a k-mesh, which is shifted off Γ, lacks the crystal's symmetry. For 107 bulk crystals with that warning, the HSE06 gaps were within 0.1 eV of VASP's. Its effect on the slabs is untested.", "warnings": ["The 4f electrons of Lu are held in the core, as for a trivalent atom, by pslibrary's PAW files with an added f projector that was set by agreement with VASP.", "Nothing tests how far the two crystals would react in time, or whether this interface could be grown. Other faces, endings or oxygen contents can give very different values."], "substrate": {"formula": "SrSe", "space_group": "Fm-3m", "lattice_lengths_A": [6.251, 6.251, 6.251], "face": "(100)", "cells_in_the_ending": 1, "outer_planes_before_relaxing": "SrSe, SrSe at 3.1 Å", "on_the_relaxed_bare_face": "each element's outermost atom lies at a depth of 0.0 Å for Se and 0.1 Å for Sr", "hse06_gap_eV": 2.94, "r2scan_rvv10_gap_without_spin_orbit_coupling_eV": 2.6, "spin_orbit_coupling_included": true, "bare_ionisation_energy_eV": 4.91, "bare_electron_affinity_eV": 1.97}, "film": {"formula": "LuVO4", "space_group": "I4_1/amd", "lattice_lengths_A": [6.945, 6.945, 6.195], "face": "(110)", "cells_in_the_ending": 1, "outer_planes_before_relaxing": "O₂, LuV at 0.9 Å, O₂ at 1.9 Å, O₂ at 2.5 Å", "on_the_relaxed_bare_face": "each element's outermost atom lies at a depth of 0.0 Å for O, 0.9 Å for V and 1.1 Å for Lu", "note": "The lattice lengths are the unstrained crystal's, and the bare levels the strained film's.", "hse06_gap_eV": 4.42, "r2scan_rvv10_gap_without_spin_orbit_coupling_eV": 3.26, "spin_orbit_coupling_included": true, "bare_ionisation_energy_eV": 8.79, "bare_electron_affinity_eV": 4.37}, "fit": "4 cells of LuVO₄(110) on 6 of SrSe(100), with [001] along [001], in 117.2 Å² and 264 atoms; the film is strained by +0.9% and −4.5% in the plane and +2.8% along its normal", "values": {"valence_offset_eV": -3.25, "conduction_offset_eV": -1.77, "work_of_separation_J_per_m2": 0.58, "shortest_distance_across_A": 2.43, "interface_dipole_eV": 0.63, "alignment": "staggered (type II), with the lower conduction edge in LuVO₄ and the higher valence edge in SrSe"}, "standard_errors": {}, "definitions": {"valence_offset_eV": "The film's valence edge less the substrate's.", "conduction_offset_eV": "The film's conduction edge less the substrate's.", "work_of_separation_J_per_m2": "The energy to part the interface into two relaxed slabs, with the film still strained.", "shortest_distance_across_A": "The shortest distance between an atom of the substrate and one of the film.", "interface_dipole_eV": "How far joining raises the film's levels against the substrate's, from where a common vacuum level puts them."}, "search": ["the learned potential PET-MAD, with D3's dispersion, relaxed 32 placings, and has a work of separation of 0.62 J/m² for this one", "SrSe ends, before relaxing and in one cell of its face, in SrSe, SrSe at 3.1 Å", "LuVO₄ ends, before relaxing and in one cell of its face, in O₂, LuV at 0.9 Å, O₂ at 1.9 Å, O₂ at 2.5 Å"], "other_endings": [], "bonding": "shortest distance across 2.43 Å (O–Sr, the film's atom first); contacts within 1.17 times their covalent radii and 0.7 Å of both atoms' shortest: O–Sr 5.1 per nm² at 2.43–2.64 Å, Lu–Se 1.7 per nm² at 3.50–3.51 Å", "structure": {"cell_A": [[4.42, 4.42, 0.0], [-13.261, 13.261, 0.0], [0.0, 0.0, 51.2]], "symbols": "Sr Se Sr Se Sr Se Sr Se Sr Se Sr Se Sr Se Sr Se Sr Se Sr Se Sr Se Sr Se Sr Se Sr Se Sr Se Sr Se Sr Se Sr Se Sr Se Sr Se Sr Se Sr Se Sr Se Sr Se Sr Se Sr Se Sr Se Sr Se Sr Se Sr Se Sr Se Sr Se Sr Se Sr Se Sr Se Sr Se O O Lu V O O O O Lu V O O O O Lu V O O O O Lu V O O O O Lu V O O O O Lu V O O O O Lu V O O O O Lu V O O O O Lu V O O O O Lu V O O O O Lu V O O O O Lu V O O O O Lu V O O O O Lu V O O O O Lu V O O O O Lu V O O O O Lu V O O O O Lu V O O O O Lu V O O O O Lu V O O O O Lu V O O O O Lu V O O O O Lu V O O O O Lu V O O O O Lu V O O O O Lu V O O O O Lu V O O O O Lu V O O O O Lu V O O O O Lu V O O O O Lu V O O O O Lu V O O", "substrate_atoms": 72, "positions_from_the_learned_potential_A": [[-6.63, 11.05, 6.74], [-8.84, 8.84, 6.66], [-8.84, 8.85, 9.78], [-6.63, 11.05, 9.81], [-6.63, 11.05, 12.92], [-8.84, 8.84, 12.92], [-8.84, 8.84, 16.04], [-6.63, 11.05, 16.04], [-6.69, 10.99, 19.18], [-4.49, 13.21, 19.1], [-4.47, 13.07, 22.26], [-6.7, 10.82, 22.25], [-11.05, 11.05, 6.74], [-8.84, 13.27, 6.66], [-8.84, 13.27, 9.78], [-11.05, 11.05, 9.81], [-11.05, 11.05, 12.92], [-8.84, 13.26, 12.92], [-8.84, 13.26, 16.04], [-11.05, 11.05, 16.04], [-6.7, 15.42, 19.26], [-8.9, 13.2, 19.14], [-8.9, 13.07, 22.26], [-6.7, 15.24, 22.38], [-2.21, 6.63, 6.74], [-4.42, 4.42, 6.66], [-4.42, 4.43, 9.78], [-2.21, 6.63, 9.81], [-2.21, 6.63, 12.92], [-4.42, 4.42, 12.92], [-4.42, 4.42, 16.04], [-2.21, 6.63, 16.04], [-2.15, 6.68, 19.18], [-4.35, 4.46, 19.1], [-4.36, 4.6, 22.26], [-2.13, 6.85, 22.25], [-6.63, 6.63, 6.74], [-4.42, 8.84, 6.66], [-4.42, 8.85, 9.78], [-6.63, 6.63, 9.81], [-6.63, 6.63, 12.92], [-4.42, 8.84, 12.92], [-4.42, 8.84, 16.04], [-6.63, 6.63, 16.04], [-6.63, 6.63, 19.13], [-4.42, 8.84, 19.05], [-4.42, 8.84, 22.07], [-6.62, 6.62, 22.09], [2.21, 2.21, 6.74], [0.0, 0.0, 6.66], [-13.26, 13.27, 9.78], [2.21, 2.21, 9.81], [2.21, 2.21, 12.92], [0.0, 0.0, 12.92], [0.0, 0.0, 16.04], [2.21, 2.21, 16.04], [-11.05, 15.46, 19.31], [-8.84, 17.68, 19.23], [-8.84, 17.67, 22.66], [-11.05, 15.46, 22.43], [-2.21, 2.21, 6.74], [0.0, 4.42, 6.66], [0.0, 4.43, 9.78], [-2.21, 2.21, 9.81], [-2.21, 2.21, 12.92], [0.0, 4.42, 12.92], [0.0, 4.42, 16.04], [-2.21, 2.21, 16.04], [-2.14, 2.25, 19.26], [0.06, 4.48, 19.14], [0.06, 4.59, 22.26], [-2.13, 2.42, 22.38], [-5.83, 8.46, 44.54], [-1.89, 3.67, 44.54], [-2.2, 11.04, 43.45], [1.11, 7.72, 43.69], [-4.47, 7.37, 42.71], [-3.25, 4.76, 42.71], [-1.53, 9.71, 41.9], [-1.77, 6.84, 41.9], [-3.86, 6.06, 41.05], [-1.65, 8.27, 40.99], [-0.24, 8.39, 40.07], [-3.07, 8.15, 40.07], [-2.51, 5.4, 39.38], [-5.21, 6.72, 39.38], [1.11, 7.72, 38.45], [-2.2, 11.03, 38.44], [-1.28, 4.11, 37.48], [-6.44, 8.01, 37.48], [-3.67, 7.45, 36.89], [-4.05, 4.67, 36.88], [-1.65, 8.27, 35.92], [-3.86, 6.06, 35.92], [-2.48, 6.26, 34.94], [-5.25, 5.87, 34.95], [-5.79, 8.63, 34.37], [-1.93, 3.5, 34.37], [-2.2, 11.04, 33.4], [1.11, 7.72, 33.39], [-4.6, 7.43, 32.43], [-3.12, 4.69, 32.43], [-1.46, 9.66, 31.84], [-1.84, 6.88, 31.83], [-3.86, 6.06, 30.87], [-1.65, 8.27, 30.87], [-0.22, 8.36, 29.96], [-3.05, 8.16, 29.87], [-2.44, 5.32, 29.32], [-5.21, 6.72, 29.11], [1.11, 7.62, 28.34], [-2.2, 11.04, 28.19], [-1.26, 4.01, 27.39], [-6.45, 8.06, 27.25], [-3.81, 7.51, 26.32], [-4.06, 4.72, 27.0], [-1.66, 8.07, 25.87], [-3.78, 5.83, 25.74], [-2.21, 5.83, 25.23], [-4.94, 5.13, 24.63], [0.8, 1.83, 44.54], [-8.52, 10.3, 44.54], [-8.83, 17.67, 43.45], [-5.52, 14.35, 43.69], [-11.1, 14.0, 42.71], [-9.88, 11.39, 42.71], [-8.16, 16.34, 41.9], [-8.4, 13.47, 41.9], [-10.49, 12.69, 41.05], [-8.28, 14.9, 40.99], [-6.87, 15.02, 40.07], [-9.7, 14.78, 40.07], [-9.14, 12.03, 39.38], [-11.84, 13.35, 39.38], [-5.52, 14.35, 38.45], [-8.83, 17.67, 38.44], [-7.92, 10.74, 37.48], [0.2, 1.38, 37.48], [-10.3, 14.08, 36.89], [-10.68, 11.3, 36.88], [-8.28, 14.9, 35.92], [-10.49, 12.69, 35.92], [-9.11, 12.89, 34.94], [-11.88, 12.5, 34.95], [0.84, 2.0, 34.37], [-8.56, 10.13, 34.37], [-8.83, 17.67, 33.4], [-5.52, 14.35, 33.39], [-11.23, 14.06, 32.43], [-9.75, 11.32, 32.43], [-8.09, 16.29, 31.84], [-8.47, 13.51, 31.83], [-10.49, 12.69, 30.87], [-8.28, 14.9, 30.87], [-6.87, 15.06, 29.93], [-9.7, 14.81, 29.94], [-9.2, 12.12, 29.17], [-11.85, 13.38, 29.21], [-9.94, 10.03, 28.34], [-8.83, 17.67, 28.29], [-7.85, 10.74, 27.49], [0.12, 1.42, 27.36], [-10.38, 14.11, 26.69], [-10.5, 11.23, 26.45], [-8.22, 14.95, 25.8], [-10.51, 12.77, 25.63], [-9.13, 13.18, 24.68], [-12.03, 12.61, 24.9], [-6.94, 13.98, 44.54], [-2.99, 9.19, 44.54], [-7.72, 12.14, 43.45], [-4.41, 8.83, 43.69], [-5.58, 12.89, 42.71], [-4.36, 10.28, 42.71], [-7.06, 10.82, 41.9], [-7.3, 7.94, 41.9], [-4.97, 11.59, 41.05], [-7.18, 9.38, 40.99], [-5.76, 9.5, 40.07], [-8.59, 9.26, 40.07], [-3.62, 10.93, 39.38], [-6.32, 12.25, 39.38], [-4.41, 8.83, 38.45], [-7.73, 12.14, 38.44], [-2.39, 9.64, 37.48], [-7.54, 13.53, 37.48], [-4.78, 12.98, 36.89], [-5.15, 10.19, 36.88], [-7.18, 9.38, 35.92], [-4.97, 11.59, 35.92], [-3.59, 11.79, 34.94], [-6.35, 11.39, 34.95], [-6.9, 14.15, 34.37], [-3.03, 9.03, 34.37], [-7.73, 12.14, 33.4], [-4.41, 8.82, 33.39], [-5.7, 12.95, 32.43], [-4.22, 10.22, 32.43], [-6.99, 10.77, 31.84], [-7.36, 7.98, 31.83], [-4.97, 11.59, 30.87], [-7.18, 9.38, 30.87], [-5.78, 9.49, 29.87], [-8.62, 9.3, 29.96], [-3.62, 10.94, 29.11], [-6.39, 12.33, 29.33], [-4.41, 8.83, 28.17], [-7.74, 12.23, 28.33], [-2.38, 9.6, 27.25], [-7.56, 13.64, 27.38], [-4.77, 12.92, 27.0], [-5.0, 10.14, 26.31], [-7.16, 9.59, 25.86], [-5.04, 11.82, 25.74], [-3.89, 12.54, 24.64], [-6.62, 11.81, 25.24], [-0.3, 7.35, 44.54], [-9.63, 15.82, 44.54], [-1.09, 5.51, 43.45], [-11.04, 15.46, 43.69], [1.05, 6.26, 42.71], [2.27, 3.65, 42.71], [-0.43, 4.18, 41.9], [-0.67, 1.31, 41.9], [1.66, 4.96, 41.05], [-0.55, 2.75, 40.99], [0.87, 2.87, 40.07], [-1.96, 2.63, 40.07], [3.01, 4.3, 39.38], [0.31, 5.62, 39.38], [-11.04, 15.46, 38.45], [-1.1, 5.51, 38.44], [-9.02, 16.27, 37.48], [-0.91, 6.9, 37.48], [1.85, 6.35, 36.89], [1.48, 3.56, 36.88], [-0.55, 2.75, 35.92], [1.66, 4.96, 35.92], [3.04, 5.16, 34.94], [0.28, 4.76, 34.95], [-0.27, 7.52, 34.37], [-9.67, 15.66, 34.37], [-1.1, 5.51, 33.4], [-11.04, 15.46, 33.39], [0.93, 6.32, 32.43], [2.41, 3.59, 32.43], [-0.36, 4.14, 31.84], [-0.73, 1.35, 31.83], [1.66, 4.96, 30.87], [-0.55, 2.75, 30.87], [0.87, 2.85, 29.93], [-1.96, 2.6, 29.93], [3.02, 4.28, 29.22], [0.37, 5.54, 29.18], [-11.04, 15.46, 28.32], [-1.09, 5.42, 28.33], [-8.94, 16.23, 27.37], [-0.98, 6.91, 27.49], [1.67, 6.42, 26.44], [1.55, 3.56, 26.7], [-0.62, 2.7, 25.8], [1.68, 4.88, 25.63], [3.19, 5.04, 24.9], [0.3, 4.46, 24.69]], "relaxed_positions_A": [[-6.63, 11.05, 6.74], [-8.84, 8.84, 6.66], [-8.84, 8.85, 9.78], [-6.63, 11.05, 9.81], [-6.63, 11.05, 12.92], [-8.84, 8.84, 12.92], [-8.84, 8.84, 16.04], [-6.63, 11.05, 16.04], [-6.69, 10.98, 19.17], [-4.5, 13.21, 19.15], [-4.5, 13.04, 22.26], [-6.72, 10.77, 22.38], [-11.05, 11.05, 6.74], [-8.84, 13.27, 6.66], [-8.84, 13.27, 9.78], [-11.05, 11.05, 9.81], [-11.05, 11.05, 12.92], [-8.84, 13.26, 12.92], [-8.84, 13.26, 16.04], [-11.05, 11.05, 16.04], [-6.71, 15.41, 19.24], [-8.9, 13.19, 19.18], [-8.92, 13.05, 22.26], [-6.73, 15.19, 22.52], [-2.21, 6.63, 6.74], [-4.42, 4.42, 6.66], [-4.42, 4.43, 9.78], [-2.21, 6.63, 9.81], [-2.21, 6.63, 12.92], [-4.42, 4.42, 12.92], [-4.42, 4.42, 16.04], [-2.21, 6.63, 16.04], [-2.14, 6.7, 19.17], [-4.34, 4.46, 19.15], [-4.34, 4.64, 22.26], [-2.11, 6.9, 22.38], [-6.63, 6.63, 6.74], [-4.42, 8.84, 6.66], [-4.42, 8.85, 9.78], [-6.63, 6.63, 9.81], [-6.63, 6.63, 12.92], [-4.42, 8.84, 12.92], [-4.42, 8.84, 16.04], [-6.63, 6.63, 16.04], [-6.63, 6.63, 19.11], [-4.42, 8.84, 19.09], [-4.42, 8.84, 22.08], [-6.63, 6.63, 22.12], [2.21, 2.21, 6.74], [0.0, 0.0, 6.66], [-13.26, 13.27, 9.78], [2.21, 2.21, 9.81], [2.21, 2.21, 12.92], [0.0, 0.0, 12.92], [0.0, 0.0, 16.04], [2.21, 2.21, 16.04], [-11.05, 15.47, 19.3], [-8.84, 17.68, 19.3], [-8.84, 17.67, 22.65], [-11.05, 15.46, 22.5], [-2.21, 2.21, 6.74], [0.0, 4.42, 6.66], [0.0, 4.43, 9.78], [-2.21, 2.21, 9.81], [-2.21, 2.21, 12.92], [0.0, 4.42, 12.92], [0.0, 4.42, 16.04], [-2.21, 2.21, 16.04], [-2.13, 2.26, 19.24], [0.06, 4.49, 19.18], [0.09, 4.62, 22.26], [-2.1, 2.47, 22.53], [-5.83, 8.46, 44.4], [-1.89, 3.67, 44.4], [-2.2, 11.04, 43.31], [1.11, 7.72, 43.55], [-4.47, 7.37, 42.58], [-3.25, 4.76, 42.57], [-1.53, 9.71, 41.76], [-1.77, 6.84, 41.76], [-3.86, 6.06, 40.91], [-1.65, 8.27, 40.85], [-0.24, 8.39, 39.93], [-3.07, 8.15, 39.94], [-2.51, 5.4, 39.24], [-5.21, 6.72, 39.24], [1.11, 7.72, 38.31], [-2.2, 11.04, 38.3], [-1.28, 4.11, 37.34], [-6.44, 8.01, 37.34], [-3.67, 7.46, 36.75], [-4.05, 4.67, 36.75], [-1.65, 8.27, 35.78], [-3.86, 6.06, 35.78], [-2.48, 6.26, 34.81], [-5.25, 5.87, 34.81], [-5.79, 8.63, 34.23], [-1.93, 3.5, 34.23], [-2.2, 11.04, 33.26], [1.11, 7.72, 33.25], [-4.6, 7.43, 32.29], [-3.12, 4.69, 32.29], [-1.46, 9.67, 31.7], [-1.84, 6.88, 31.7], [-3.86, 6.06, 30.73], [-1.65, 8.27, 30.73], [-0.2, 8.37, 29.85], [-3.06, 8.15, 29.75], [-2.42, 5.33, 29.26], [-5.21, 6.73, 29.04], [1.11, 7.61, 28.23], [-2.2, 11.04, 28.1], [-1.28, 3.98, 27.32], [-6.45, 8.06, 27.17], [-3.82, 7.52, 26.29], [-4.07, 4.76, 27.03], [-1.71, 8.04, 25.77], [-3.81, 5.83, 25.74], [-2.24, 5.8, 25.25], [-4.95, 5.09, 24.64], [0.8, 1.83, 44.4], [-8.52, 10.3, 44.4], [-8.83, 17.67, 43.31], [-5.52, 14.35, 43.55], [-11.1, 14.0, 42.58], [-9.88, 11.39, 42.57], [-8.16, 16.34, 41.76], [-8.4, 13.47, 41.76], [-10.49, 12.69, 40.91], [-8.28, 14.9, 40.85], [-6.87, 15.02, 39.93], [-9.7, 14.79, 39.94], [-9.14, 12.03, 39.24], [-11.84, 13.35, 39.24], [-5.52, 14.35, 38.31], [-8.83, 17.67, 38.3], [-7.92, 10.74, 37.34], [0.2, 1.38, 37.34], [-10.3, 14.09, 36.75], [-10.68, 11.3, 36.75], [-8.28, 14.9, 35.78], [-10.49, 12.69, 35.78], [-9.11, 12.9, 34.81], [-11.88, 12.5, 34.81], [0.84, 2.0, 34.23], [-8.56, 10.13, 34.23], [-8.83, 17.67, 33.26], [-5.52, 14.35, 33.25], [-11.23, 14.06, 32.29], [-9.75, 11.32, 32.29], [-8.09, 16.3, 31.7], [-8.47, 13.51, 31.7], [-10.49, 12.69, 30.73], [-8.28, 14.91, 30.73], [-6.86, 15.07, 29.82], [-9.71, 14.79, 29.82], [-9.2, 12.11, 29.09], [-11.85, 13.39, 29.14], [-9.94, 10.05, 28.23], [-8.84, 17.67, 28.19], [-7.86, 10.73, 27.4], [0.12, 1.43, 27.28], [-10.35, 14.07, 26.7], [-10.5, 11.21, 26.4], [-8.17, 14.96, 25.71], [-10.49, 12.78, 25.61], [-9.11, 13.22, 24.67], [-12.02, 12.64, 24.9], [-6.94, 13.98, 44.4], [-2.99, 9.2, 44.4], [-7.72, 12.14, 43.31], [-4.41, 8.83, 43.55], [-5.58, 12.89, 42.58], [-4.36, 10.28, 42.57], [-7.06, 10.82, 41.76], [-7.3, 7.94, 41.76], [-4.97, 11.59, 40.91], [-7.18, 9.38, 40.85], [-5.76, 9.5, 39.93], [-8.59, 9.26, 39.94], [-3.62, 10.93, 39.24], [-6.32, 12.25, 39.24], [-4.41, 8.83, 38.31], [-7.73, 12.14, 38.3], [-2.39, 9.64, 37.34], [-7.54, 13.53, 37.34], [-4.78, 12.98, 36.75], [-5.15, 10.19, 36.75], [-7.18, 9.38, 35.78], [-4.97, 11.59, 35.78], [-3.59, 11.79, 34.81], [-6.35, 11.4, 34.81], [-6.9, 14.16, 34.23], [-3.04, 9.03, 34.23], [-7.73, 12.14, 33.26], [-4.41, 8.83, 33.25], [-5.71, 12.95, 32.29], [-4.22, 10.22, 32.29], [-6.99, 10.77, 31.7], [-7.36, 7.98, 31.7], [-4.97, 11.59, 30.73], [-7.18, 9.38, 30.73], [-5.78, 9.51, 29.74], [-8.63, 9.29, 29.85], [-3.62, 10.93, 29.04], [-6.41, 12.33, 29.26], [-4.41, 8.83, 28.06], [-7.73, 12.23, 28.23], [-2.38, 9.6, 27.17], [-7.55, 13.67, 27.32], [-4.76, 12.88, 27.04], [-5.01, 10.13, 26.28], [-7.11, 9.63, 25.77], [-5.01, 11.83, 25.75], [-3.88, 12.59, 24.64], [-6.59, 11.86, 25.26], [-0.3, 7.35, 44.4], [-9.63, 15.83, 44.4], [-1.09, 5.51, 43.31], [-11.04, 15.46, 43.55], [1.05, 6.26, 42.58], [2.27, 3.65, 42.57], [-0.43, 4.19, 41.76], [-0.67, 1.31, 41.76], [1.66, 4.96, 40.91], [-0.55, 2.75, 40.85], [0.87, 2.87, 39.93], [-1.96, 2.63, 39.94], [3.01, 4.3, 39.24], [0.31, 5.62, 39.24], [-11.04, 15.46, 38.31], [-1.1, 5.51, 38.3], [-9.02, 16.27, 37.34], [-0.91, 6.9, 37.34], [1.85, 6.35, 36.75], [1.48, 3.56, 36.75], [-0.55, 2.75, 35.78], [1.66, 4.96, 35.78], [3.04, 5.16, 34.81], [0.28, 4.77, 34.81], [-0.27, 7.53, 34.23], [-9.67, 15.66, 34.23], [-1.1, 5.51, 33.26], [-11.04, 15.46, 33.25], [0.93, 6.32, 32.29], [2.41, 3.59, 32.29], [-0.36, 4.14, 31.7], [-0.73, 1.35, 31.7], [1.66, 4.96, 30.73], [-0.55, 2.75, 30.73], [0.88, 2.86, 29.82], [-1.98, 2.58, 29.82], [3.02, 4.27, 29.13], [0.36, 5.55, 29.09], [-11.05, 15.46, 28.22], [-1.1, 5.42, 28.23], [-8.95, 16.22, 27.28], [-0.97, 6.92, 27.4], [1.67, 6.44, 26.4], [1.53, 3.58, 26.7], [-0.66, 2.7, 25.71], [1.66, 4.88, 25.61], [3.19, 5.01, 24.9], [0.28, 4.44, 24.67]], "largest_force_eV_per_A": 0.07}, "run_times": ["structure search with the learned potential PET-MAD and D3 (264 atoms): 557 s on 16 vCPUs (AMD EPYC).", "r²SCAN+rVV10 potentials and edges of a bulk crystal in our DFT code (2 atoms): 7 s on 16 vCPUs (Intel Xeon).", "HSE06 band edges of a bulk crystal in our DFT code (2 atoms): 6 s on 16 vCPUs (AMD EPYC).", "r²SCAN+rVV10 potentials and edges of a bulk crystal in our DFT code (12 atoms): 6 s on 16 vCPUs (AMD EPYC).", "HSE06 band edges of a bulk crystal in our DFT code (12 atoms): 53 s on 16 vCPUs (AMD EPYC).", "r²SCAN+rVV10 relaxation of a slab in our DFT code (264 atoms): 30,935 s on 60 vCPUs (Intel Xeon).", "r²SCAN+rVV10 single point of a slab in our DFT code (264 atoms): 9,479 s on 60 vCPUs (Intel Xeon).", "r²SCAN+rVV10 relaxation of a slab in our DFT code (72 atoms): 97 s on 16 vCPUs (Intel Xeon).", "r²SCAN+rVV10 single point of a slab in our DFT code (72 atoms): 103 s on 16 vCPUs (Intel Xeon).", "r²SCAN+rVV10 relaxation of a slab in our DFT code (192 atoms): 3,891 s on 16 vCPUs (Intel Xeon).", "r²SCAN+rVV10 single point of a slab in our DFT code (192 atoms): 580 s on 16 vCPUs (AMD EPYC)."]}